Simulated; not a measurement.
{"material": "amorphous Si₈₄Sc₁₆ oxynitride with 35% N", "family": "silicate, aluminate and oxynitride glasses", "design": {"Al": 0, "Mg": 0, "Sr": 0, "La": 0, "Y": 0, "Sc": 16, "Ta": 0, "Ti": 0, "nitrogen": 35}, "nominal_atomic_percent": {"Si": 31.89, "Sc": 6.07, "O": 40.32, "N": 21.71}, "method": "One small cell of this glass, which a learned potential quenched from the melt. r²SCAN in the DFT code relaxed the atoms without spin, in a cell whose volume the potential had set, and HSE06 was run on the result. A gap lies between a cell's highest filled and lowest empty levels at Γ, so tail and defect states count. The formation energy is from the elements' crystals and O₂ and N₂ molecules, with no correction. The quench is many orders of magnitude faster than any real melt's, and the glass has no hydrogen or pores, so a deposited film may be denser or lighter. This composition may crystallise, unmix or lose nitrogen when it is really melted.", "check_against_measurements": "None of these values has been checked against measurements.", "atoms_in_the_cell": {"N": 17, "O": 32, "Sc": 5, "Si": 25}, "shows_crystalline_order": false, "formation_energy_ev_per_atom": -2.279, "r2scan_gap_ev": 3.581, "hse06_gap_ev": 4.713, "relaxation": {"converged": true, "steps": 7, "energy_change_ev": -0.167, "largest_force_left_ev_per_angstrom": 0.046}, "structure_from_the_learned_potential": {"cubic_cell_side_angstrom": 10.012, "positions_angstrom": {"N": [[3.559, 1.533, 4.804], [5.98, 0.101, 3.958], [4.323, 4.02, 7.666], [8.581, 8.499, 9.554], [0.697, 6.349, 9.582], [9.766, 0.382, 1.237], [2.216, 3.893, 3.883], [8.22, 0.967, 3.38], [4.85, 4.516, 2.546], [9.654, 7.485, 7.211], [6.993, 9.665, 1.091], [3.752, 8.713, 5.005], [1.077, 2.235, 5.794], [2.291, 0.788, 7.692], [3.545, 6.19, 9.529], [0.922, 9.311, 5.541], [1.352, 1.206, 3.046]], "O": [[9.491, 3.941, 9.961], [9.665, 5.665, 5.114], [7.58, 5.983, 6.769], [1.976, 4.05, 9.073], [9.584, 0.347, 7.209], [4.798, 6.096, 4.873], [7.232, 4.042, 1.297], [1.069, 8.911, 9.003], [9.778, 4.707, 7.557], [7.257, 6.828, 1.246], [8.171, 1.345, 9.218], [6.892, 3.538, 8.02], [6.176, 3.988, 4.929], [4.861, 7.011, 7.225], [7.419, 1.53, 6.028], [1.544, 7.428, 3.771], [2.042, 7.917, 1.264], [2.252, 5.291, 1.698], [2.507, 0.628, 0.384], [9.237, 5.449, 2.219], [7.012, 6.066, 3.584], [3.174, 2.701, 1.685], [5.028, 1.516, 8.13], [3.659, 8.809, 8.851], [5.915, 1.932, 1.874], [9.052, 7.88, 2.925], [4.956, 3.632, 10.003], [5.907, 7.692, 9.399], [2.518, 6.928, 6.106], [8.087, 9.074, 5.468], [9.521, 3.019, 2.365], [3.707, 0.104, 2.593]], "Sc": [[0.877, 5.482, 3.673], [3.566, 2.058, 6.799], [0.711, 8.822, 2.389], [6.007, 4.95, 6.63], [8.453, 2.223, 7.51]], "Si": [[2.015, 2.253, 4.4], [9.669, 1.407, 2.555], [5.738, 3.473, 1.507], [4.113, 7.239, 5.791], [2.146, 6.515, 0.543], [2.396, 9.81, 9.017], [6.726, 0.623, 2.466], [8.486, 0.119, 0.188], [7.111, 8.13, 0.33], [1.081, 0.757, 6.544], [2.685, 1.156, 1.879], [7.436, 0.461, 4.844], [5.48, 2.975, 8.503], [8.114, 6.65, 2.585], [3.509, 4.58, 9.004], [4.47, 7.453, 8.789], [3.145, 4.108, 2.515], [9.97, 7.769, 8.881], [9.156, 5.945, 6.595], [4.278, 0.142, 4.146], [2.072, 8.182, 5.096], [5.735, 5.122, 3.899], [0.488, 4.772, 9.005], [9.439, 8.922, 6.328], [8.826, 4.073, 1.397]]}}, "structure_relaxed_by_dft": {"cubic_cell_side_angstrom": 10.012, "positions_angstrom": {"N": [[3.524, 1.538, 4.838], [5.962, 0.114, 3.952], [4.321, 4.034, 7.639], [8.594, 8.474, 9.601], [0.726, 6.354, 9.599], [9.777, 0.367, 1.26], [2.205, 3.917, 3.89], [8.223, 0.95, 3.4], [4.859, 4.505, 2.558], [9.663, 7.484, 7.223], [7.018, 9.665, 1.11], [3.728, 8.729, 4.985], [1.023, 2.237, 5.801], [2.251, 0.782, 7.683], [3.574, 6.221, 9.518], [0.909, 9.298, 5.515], [1.343, 1.245, 3.066]], "O": [[9.54, 3.919, 9.948], [9.698, 5.661, 5.126], [7.634, 5.907, 6.789], [2.031, 4.061, 9.105], [9.561, 0.326, 7.182], [4.829, 6.111, 4.893], [7.231, 4.055, 1.218], [1.066, 8.916, 9.025], [9.876, 4.73, 7.56], [7.176, 6.833, 1.276], [8.182, 1.326, 9.236], [6.896, 3.519, 8.004], [6.135, 3.985, 4.969], [4.874, 7.056, 7.207], [7.355, 1.46, 6.057], [1.568, 7.406, 3.754], [2.074, 7.934, 1.265], [2.285, 5.306, 1.693], [2.48, 0.659, 0.381], [9.219, 5.439, 2.169], [7.047, 6.012, 3.618], [3.18, 2.717, 1.681], [4.99, 1.524, 8.112], [3.657, 8.841, 8.849], [5.958, 1.961, 1.897], [9.045, 7.838, 2.915], [4.95, 3.628, 9.987], [5.923, 7.719, 9.366], [2.529, 6.924, 6.093], [8.075, 9.028, 5.445], [9.48, 3.005, 2.358], [3.71, 0.145, 2.58]], "Sc": [[0.862, 5.49, 3.661], [3.505, 2.086, 6.817], [0.675, 8.79, 2.372], [6.012, 4.986, 6.637], [8.411, 2.147, 7.5]], "Si": [[1.99, 2.271, 4.428], [9.673, 1.4, 2.564], [5.74, 3.485, 1.485], [4.11, 7.263, 5.773], [2.178, 6.538, 0.553], [2.382, 9.831, 9.022], [6.734, 0.619, 2.479], [8.508, 0.102, 0.215], [7.099, 8.143, 0.348], [1.059, 0.741, 6.523], [2.659, 1.175, 1.882], [7.422, 0.424, 4.843], [5.462, 2.976, 8.467], [8.097, 6.625, 2.572], [3.554, 4.616, 8.985], [4.482, 7.5, 8.764], [3.146, 4.112, 2.527], [9.976, 7.774, 8.891], [9.206, 5.936, 6.616], [4.257, 0.168, 4.148], [2.064, 8.167, 5.086], [5.734, 5.114, 3.919], [0.54, 4.775, 9.023], [9.426, 8.905, 6.306], [8.826, 4.053, 1.367]]}}, "run_times": ["a learned potential's quench at 7 K/ps in LAMMPS, 4 melts to a run, 4 runs (398 to 403 atoms): 4,019 to 4,262 s each on 4 vCPUs (AMD EPYC).", "a learned potential's quench of 6 small cells in LAMMPS (79 atoms): 271 s on 4 vCPUs (AMD EPYC).", "r²SCAN relaxation, 6 runs (79 to 82 atoms): 26 to 61 s each on 16 vCPUs (Intel Xeon).", "r²SCAN single point, 6 runs (79 to 82 atoms): 8 to 14 s each on 16 vCPUs (Intel Xeon).", "HSE06 single point, 6 runs (79 to 82 atoms): 26 to 41 s each on 16 vCPUs (AMD EPYC, Intel Xeon)."]}